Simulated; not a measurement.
{"material": "Pm-3m HoHg(110) on Fd-3m La₂Zr₂O₇(110)", "family": "metals on semiconductors and insulators", "design": {"substrate": "La2Zr2O7", "film": "HoHg", "fit": 1}, "method": "One abrupt interface between two stoichiometric slabs in vacuum, at 0 K, with the film strained to the substrate. Indices are on the axes of each space group's standard setting. Each crystal was relaxed beforehand in r²SCAN+rVV10 in VASP. The learned potential PET-MAD ranked its faces and endings, and with D3 chose the arrangement, and but for magnetic metals and some other magnets set the film's thinning and inner displacements and each slab's far face, which DFT holds as they are. r²SCAN+rVV10 in our DFT code (PAW, 480 eV, dipole correction) relaxed up to 6 Å on each side of the interface, and the same atoms of each slab alone, for up to three pairs of endings. The values are those of the pair with the highest work of separation less the cost of its two cuts, which is the potential's less what the bare slabs gain in DFT. Band edges are those of the unstrained bulk crystals in HSE06, plus any spin–orbit shift from r²SCAN in VASP, lined up by the atoms' potentials in each slab's middle, and followed to the interface along any field there.", "check_against_measurements": {"summary": "The barriers were compared with published measurements on 249 pairs, whatever face was measured and with a pair's two barriers related by its measured gap, and were 0.45 eV off for electrons and 0.53 for holes (root mean square), with the largest misses on wide gaps. Their differences between two substrates under one metal beat predicting none, though for electrons only narrowly without the gaps of over 5 eV, but those between two metals on one substrate didn't: they were 0.44 eV off against 0.38, though 70% of those measured at 0.2 eV or more had the right sign. The works were compared with those of 62 pairs, mostly from liquid drops on ceramics or glass and then raised by 28% (the median by which the solid metals' calculated surface energies exceed their liquids' measured surface tensions), and were 0.76 J/m² too high on average, most of all on nitrides, SiC and diamond, and their differences were worse than predicting none (1.04 against 0.54 J/m²). The dipole is unchecked. Where two metals' barriers were calculated to differ by 0.65 eV or more, the measured difference was typically a third of that, so a ranking of metals is the calculation's, and may not hold in real contacts. The 25 electron barriers that were calculated at 0.6 eV or less, with 1.5 eV or more for holes, were 0.5 eV too low on average. About a fifth of the library was added after this comparison: most of its magnets, ordered alloys and semimetals, every crystal of over 24 atoms, and those with Pr, Nd or a noble gas. Eleven electron barriers with those metals, seven of them Cr's, were then 0.77 eV off, or 0.43 without Cr on BN, which was 2.2 eV too low. Three more were stopped unfinished.", "properties": {"electron barrier": {"bar": "missed, with an error in a change of substrate of 0.63 eV, against a bar of 0.40 and 1.31 for predicting no change", "least_change_taken_as_resolved": "0.65 eV"}, "hole barrier": {"bar": "missed, with an error in a change of substrate of 0.80 eV, against a bar of 0.40 and 1.71 for predicting no change", "least_change_taken_as_resolved": "0.8 eV"}}, "failed": {"a barrier's change between two metals on one substrate": "an error of 0.44 eV, against a bar of 0.40 and 0.38 for predicting no change", "work of separation": "an error in a change of 1.04 J/m², against a bar of 0.45 and 0.54 for predicting no change"}}, "known_limit": "Against measurements of liquid metals on crystals with a gap, this method's works of separation did worse than predicting no change. They are those of ideal, clean faces, and can be many times the measured ones, above all on diamond, SiC and nitrides. Where our DFT code holds a lanthanide's 4f shell in the core, it uses pslibrary's PAW files with an added f projector. That projector was set by agreement with VASP, so a repeat in VASP isn't wholly independent. Our DFT code often warns that a k-mesh, which is shifted off Γ, lacks the crystal's symmetry. For 107 bulk crystals with that warning, the HSE06 gaps were within 0.1 eV of VASP's. Its effect on the slabs is untested.", "warnings": ["The 4f electrons of Ho are held in the core, as for a trivalent atom, by pslibrary's PAW files with an added f projector that was set by agreement with VASP.", "Nothing tests how far the two crystals would react in time, or whether this interface could be grown. Other faces, endings or oxygen contents can give very different values."], "caution": "Some of these results are doubtful; see the notes after them.", "substrate": {"formula": "La2Zr2O7", "space_group": "Fd-3m", "lattice_lengths_A": [10.784, 10.784, 10.784], "face": "(110)", "cells_in_the_ending": 1, "outer_planes_before_relaxing": "O₂, LaZr at 0.3 Å, O₂ at 0.7 Å, La₂Zr₂O₆ at 2.2 Å (the cut goes through a plane of O₄, and leaves it partly filled, with O₂)", "on_the_relaxed_bare_face": "each element's outermost atom lies at a depth of 0.0 Å for O, 0.2 Å for La and 0.3 Å for Zr", "hse06_gap_eV": 5.55, "r2scan_rvv10_gap_without_spin_orbit_coupling_eV": 4.49, "spin_orbit_coupling_included": true, "bare_ionisation_energy_eV": 6.64, "bare_electron_affinity_eV": 1.1}, "film": {"formula": "HoHg", "space_group": "Pm-3m", "lattice_lengths_A": [3.66, 3.66, 3.66], "face": "(110)", "cells_in_the_ending": 1, "outer_planes_before_relaxing": "HoHg, HoHg at 2.6 Å", "on_the_relaxed_bare_face": "each element's outermost atom lies at a depth of 0.0 Å for Ho and 0.0 Å for Hg", "note": "The lattice lengths are the unstrained crystal's, and the bare levels the strained film's.", "bare_work_function_eV": 3.7}, "fit": "4 cells of HoHg(110) on 1 of La₂Zr₂O₇(110), with [001] along [1-10], in 82.2 Å² and 150 atoms; the film is strained by +4.2% and +4.2% in the plane and −3.3% along its normal", "values": {"electron_barrier_eV": 1.05, "hole_barrier_eV": 4.5, "work_of_separation_J_per_m2": 1.32, "shortest_distance_across_A": 2.14, "interface_dipole_eV": 1.55}, "standard_errors": {}, "definitions": {"electron_barrier_eV": "The substrate's conduction edge less the Fermi level.", "hole_barrier_eV": "The Fermi level less the substrate's valence edge.", "work_of_separation_J_per_m2": "The energy to part the interface into two relaxed slabs, with the film still strained.", "shortest_distance_across_A": "The shortest distance between an atom of the substrate and one of the film.", "interface_dipole_eV": "How far joining raises the film's levels against the substrate's, from where a common vacuum level puts them."}, "search": ["the learned potential PET-MAD, with D3's dispersion, relaxed 32 placings, and has a work of separation of 1.24 J/m² for this one", "La₂Zr₂O₇ ends, before relaxing and in one cell of its face, in O₂, LaZr at 0.3 Å, O₂ at 0.7 Å, La₂Zr₂O₆ at 2.2 Å (the cut goes through a plane of O₄, and leaves it partly filled, with O₂)", "HoHg ends, before relaxing and in one cell of its face, in HoHg, HoHg at 2.6 Å", "the potential has no spin, and was given Y in place of Ho"], "other_endings": [], "bonding": "shortest distance across 2.14 Å (Ho–O, the film's atom first); contacts within 1.17 times their covalent radii and 0.7 Å of both atoms' shortest: Ho–O 4.9 per nm² at 2.14–2.28 Å, Hg–Zr 1.2 per nm² at 2.83 Å, Hg–La 1.2 per nm² at 3.00 Å", "structure": {"cell_A": [[7.625, 0.0, 0.0], [0.0, 10.784, 0.0], [0.0, 0.0, 44.8]], "symbols": "O O La Zr O O La La Zr Zr O O O O O O O O O O La La Zr Zr O O O O La La Zr Zr O O O O O O O O O O La La Zr Zr O O O O La La Zr Zr O O O O O O O O O O La La Zr Zr O O O O La La Zr Zr O O O O O O O O O O La La Zr Zr O O O O La La Zr Zr O O O O O O O O La Zr O O Ho Hg Ho Hg Ho Hg Ho Hg Ho Hg Ho Hg Ho Hg Ho Hg Ho Hg Ho Hg Ho Hg Ho Hg Ho Hg Ho Hg Ho Hg Ho Hg Ho Hg Ho Hg Ho Hg Ho Hg", "substrate_atoms": 110, "positions_from_the_learned_potential_A": [[5.93, 8.13, 6.51], [1.7, 8.14, 6.5], [3.81, 9.62, 6.73], [7.62, 9.26, 6.83], [1.49, 0.01, 7.06], [6.13, 0.01, 7.06], [1.93, 6.74, 8.51], [5.7, 6.74, 8.5], [1.81, 1.2, 8.67], [5.82, 1.2, 8.67], [3.81, 8.34, 8.54], [0.0, 5.55, 8.66], [0.0, 2.13, 8.6], [3.81, 0.68, 8.38], [0.0, 8.57, 8.66], [3.81, 5.23, 8.59], [1.6, 10.75, 10.2], [2.25, 2.71, 10.05], [5.37, 2.71, 10.05], [6.03, 10.75, 10.2], [7.62, 4.05, 10.35], [3.81, 9.31, 10.59], [7.62, 9.36, 10.58], [3.81, 4.12, 10.36], [6.03, 8.11, 10.83], [5.38, 5.39, 10.87], [2.24, 5.39, 10.86], [1.6, 8.11, 10.84], [5.72, 1.35, 12.4], [1.91, 1.35, 12.4], [5.72, 6.74, 12.4], [1.91, 6.74, 12.4], [0.0, 2.7, 12.4], [3.81, 0.0, 12.4], [3.81, 7.63, 12.4], [0.0, 5.85, 12.4], [3.81, 3.16, 12.4], [0.0, 10.32, 12.4], [5.39, 5.39, 13.97], [6.05, 8.09, 13.97], [1.58, 8.09, 13.97], [2.23, 5.39, 13.97], [3.81, 9.44, 14.3], [0.0, 4.04, 14.3], [3.81, 4.04, 14.3], [0.0, 9.44, 14.3], [2.23, 2.7, 14.63], [1.58, 0.0, 14.63], [6.05, 0.0, 14.63], [5.39, 2.7, 14.63], [1.91, 6.74, 16.21], [5.72, 6.74, 16.21], [1.91, 1.35, 16.21], [5.72, 1.35, 16.21], [3.81, 8.09, 16.21], [0.0, 5.39, 16.21], [0.0, 2.23, 16.21], [3.81, 0.46, 16.21], [0.0, 8.55, 16.21], [3.81, 4.93, 16.21], [1.58, 0.0, 17.79], [2.23, 2.7, 17.79], [5.39, 2.7, 17.79], [6.05, 0.0, 17.79], [0.0, 4.04, 18.11], [3.81, 9.44, 18.11], [0.0, 9.44, 18.11], [3.81, 4.04, 18.11], [6.05, 8.09, 18.44], [5.39, 5.39, 18.44], [2.23, 5.39, 18.44], [1.58, 8.09, 18.44], [5.72, 1.35, 20.02], [1.91, 1.35, 20.02], [5.72, 6.74, 20.02], [1.91, 6.74, 20.02], [0.0, 2.7, 20.02], [3.81, 0.0, 20.02], [3.81, 7.63, 20.02], [0.0, 5.85, 20.02], [3.81, 3.16, 20.02], [0.0, 10.32, 20.02], [5.4, 5.36, 21.57], [6.05, 8.08, 21.63], [1.58, 8.08, 21.63], [2.22, 5.37, 21.57], [3.81, 9.34, 21.83], [7.62, 4.06, 22.02], [3.81, 4.13, 22.03], [7.62, 9.37, 21.88], [2.28, 2.72, 22.46], [1.6, 10.76, 22.22], [6.02, 10.77, 22.21], [5.34, 2.72, 22.47], [1.94, 6.72, 23.8], [5.69, 6.72, 23.81], [1.83, 1.22, 23.72], [5.79, 1.22, 23.72], [3.81, 8.22, 23.8], [0.0, 5.52, 23.74], [7.62, 2.06, 23.83], [3.81, 0.52, 23.89], [7.62, 8.83, 23.86], [3.82, 5.23, 23.79], [1.59, 0.27, 25.65], [6.04, 0.27, 25.64], [3.81, 9.61, 25.61], [7.62, 9.42, 25.82], [5.91, 8.09, 25.96], [1.71, 8.1, 25.96], [5.72, 1.54, 38.23], [7.62, 9.63, 38.3], [5.72, 9.63, 35.75], [7.62, 1.54, 35.75], [5.72, 1.55, 33.2], [7.63, 9.63, 33.2], [5.71, 9.64, 30.85], [7.62, 1.57, 30.52], [5.78, 1.32, 27.69], [7.62, 9.72, 28.62], [5.72, 6.93, 38.23], [7.62, 4.24, 38.3], [5.72, 4.24, 35.75], [7.62, 6.94, 35.75], [5.72, 6.94, 33.2], [7.63, 4.24, 33.2], [5.72, 4.22, 30.51], [0.0, 6.91, 30.57], [5.75, 7.17, 27.93], [7.62, 4.15, 28.02], [1.9, 1.54, 38.23], [3.81, 9.63, 38.3], [1.91, 9.63, 35.75], [3.81, 1.54, 35.75], [1.91, 1.55, 33.2], [3.81, 9.63, 33.2], [1.91, 9.64, 30.85], [3.81, 1.57, 30.56], [1.85, 1.32, 27.69], [3.81, 9.78, 28.61], [1.9, 6.93, 38.23], [3.81, 4.24, 38.3], [1.91, 4.24, 35.75], [3.81, 6.94, 35.75], [1.91, 6.94, 33.2], [3.81, 4.24, 33.2], [1.91, 4.22, 30.51], [3.82, 6.9, 30.57], [1.88, 7.17, 27.93], [3.81, 4.11, 28.02]], "relaxed_positions_A": [[5.93, 8.13, 6.51], [1.7, 8.14, 6.5], [3.81, 9.62, 6.73], [7.62, 9.26, 6.83], [1.49, 0.01, 7.06], [6.13, 0.01, 7.06], [1.93, 6.74, 8.51], [5.7, 6.74, 8.5], [1.81, 1.2, 8.67], [5.82, 1.2, 8.67], [3.81, 8.34, 8.54], [0.0, 5.55, 8.66], [0.0, 2.13, 8.6], [3.81, 0.68, 8.38], [0.0, 8.57, 8.66], [3.81, 5.23, 8.59], [1.6, 10.75, 10.2], [2.25, 2.71, 10.05], [5.37, 2.71, 10.05], [6.03, 10.75, 10.2], [7.62, 4.05, 10.35], [3.81, 9.31, 10.59], [7.62, 9.36, 10.58], [3.81, 4.12, 10.36], [6.03, 8.11, 10.83], [5.38, 5.39, 10.87], [2.24, 5.39, 10.86], [1.6, 8.11, 10.84], [5.72, 1.35, 12.4], [1.91, 1.35, 12.4], [5.72, 6.74, 12.4], [1.91, 6.74, 12.4], [0.0, 2.7, 12.4], [3.81, 0.0, 12.4], [3.81, 7.63, 12.4], [0.0, 5.85, 12.4], [3.81, 3.16, 12.4], [0.0, 10.32, 12.4], [5.39, 5.39, 13.97], [6.05, 8.09, 13.97], [1.58, 8.09, 13.97], [2.23, 5.39, 13.97], [3.81, 9.44, 14.3], [0.0, 4.04, 14.3], [3.81, 4.04, 14.3], [0.0, 9.44, 14.3], [2.23, 2.7, 14.63], [1.58, 0.0, 14.63], [6.05, 0.0, 14.63], [5.39, 2.7, 14.63], [1.91, 6.74, 16.21], [5.72, 6.74, 16.21], [1.91, 1.35, 16.21], [5.72, 1.35, 16.21], [3.81, 8.09, 16.21], [0.0, 5.39, 16.21], [0.0, 2.23, 16.21], [3.81, 0.46, 16.21], [0.0, 8.55, 16.21], [3.81, 4.93, 16.21], [1.58, 0.0, 17.79], [2.23, 2.7, 17.79], [5.39, 2.7, 17.79], [6.05, 0.0, 17.79], [0.0, 4.04, 18.11], [3.81, 9.44, 18.11], [0.0, 9.44, 18.11], [3.81, 4.04, 18.11], [6.05, 8.09, 18.44], [5.39, 5.39, 18.44], [2.23, 5.39, 18.44], [1.58, 8.09, 18.44], [5.72, 1.35, 20.02], [1.91, 1.35, 20.02], [5.72, 6.74, 20.02], [1.91, 6.74, 20.02], [0.0, 2.7, 20.02], [3.81, 0.0, 20.02], [3.81, 7.63, 20.02], [0.0, 5.85, 20.02], [3.81, 3.16, 20.02], [0.0, 10.32, 20.02], [5.41, 5.37, 21.56], [6.05, 8.09, 21.61], [1.58, 8.09, 21.61], [2.22, 5.37, 21.56], [3.81, 9.36, 21.88], [7.63, 4.05, 22.03], [3.81, 4.13, 22.04], [7.63, 9.37, 21.9], [2.26, 2.71, 22.37], [1.58, 10.78, 22.25], [6.04, 10.78, 22.25], [5.37, 2.71, 22.37], [1.93, 6.67, 23.85], [5.69, 6.67, 23.85], [1.87, 1.28, 23.74], [5.75, 1.28, 23.74], [3.81, 8.15, 23.8], [-0.0, 5.5, 23.73], [7.63, 2.05, 23.79], [3.81, 0.4, 23.79], [7.63, 8.69, 23.85], [3.81, 5.2, 23.77], [1.55, 0.25, 25.62], [6.08, 0.25, 25.62], [3.81, 9.6, 25.58], [7.63, 9.43, 25.75], [5.92, 8.08, 25.96], [1.71, 8.08, 25.96], [5.72, 1.6, 38.13], [7.62, 9.7, 38.19], [5.72, 9.69, 35.65], [7.62, 1.61, 35.64], [5.72, 1.61, 33.09], [7.62, 9.7, 33.09], [5.73, 9.73, 30.81], [7.62, 1.65, 30.41], [5.75, 1.32, 27.61], [7.62, 9.74, 28.56], [5.72, 7.0, 38.13], [7.62, 4.3, 38.19], [5.72, 4.3, 35.65], [7.62, 7.0, 35.64], [5.72, 7.0, 33.09], [7.62, 4.3, 33.09], [5.7, 4.26, 30.36], [-0.0, 6.86, 30.55], [5.77, 7.29, 27.94], [7.62, 4.22, 27.96], [1.9, 1.6, 38.13], [3.81, 9.7, 38.19], [1.91, 9.69, 35.65], [3.8, 1.61, 35.64], [1.91, 1.61, 33.09], [3.81, 9.7, 33.09], [1.9, 9.73, 30.81], [3.81, 1.61, 30.45], [1.87, 1.32, 27.61], [3.81, 9.8, 28.58], [1.9, 7.0, 38.13], [3.81, 4.3, 38.19], [1.91, 4.3, 35.65], [3.8, 7.0, 35.64], [1.91, 7.0, 33.09], [3.81, 4.3, 33.09], [1.93, 4.26, 30.36], [3.81, 6.94, 30.55], [1.86, 7.29, 27.94], [3.81, 3.95, 27.88]], "largest_force_eV_per_A": 0.057}, "notes_on_the_results": {"warnings": ["La₂Zr₂O₇'s bare levels, and so the dipole, are those of its partly filled plane, and may be far from a real surface's. So may the line-up, where the crystals hardly bond."]}, "run_times": ["structure search with the learned potential PET-MAD and D3 (150 atoms): 298 s on 16 vCPUs (Intel Xeon).", "r²SCAN+rVV10 potentials and edges of a bulk crystal in our DFT code (22 atoms): 9 s on 16 vCPUs (AMD EPYC).", "HSE06 band edges of a bulk crystal in our DFT code (22 atoms): 13 s on 60 vCPUs (AMD EPYC).", "r²SCAN+rVV10 relaxation of a slab in our DFT code, 3 runs (40 to 150 atoms): 50 to 713 s each on 16 vCPUs (AMD EPYC, Intel Xeon).", "r²SCAN+rVV10 single point of a slab in our DFT code, 3 runs (40 to 150 atoms): 67 to 538 s each on 16 vCPUs (AMD EPYC)."]}